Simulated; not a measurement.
{"material": "I4₁/amd HfSiO₄(110) on I4/mmm Na₄OI₂(001)", "family": "junctions of semiconductors and insulators", "design": {"substrate": "Na4OI2", "film": "HfSiO4", "fit": 1}, "method": "One abrupt interface between two stoichiometric slabs in vacuum, at 0 K, with the film strained to the substrate. Indices are on the axes of each space group's standard setting. Each crystal was relaxed beforehand in r²SCAN+rVV10 in VASP. The learned potential PET-MAD ranked its faces and endings, and with D3 chose the arrangement, and but for magnetic metals and some other magnets set the film's thinning and inner displacements and each slab's far face, which DFT holds as they are. r²SCAN+rVV10 in our DFT code (PAW, 480 eV, dipole correction) relaxed up to 6 Å on each side of the interface, and the same atoms of each slab alone, for up to three pairs of endings. The values are those of the pair with the highest work of separation less the cost of its two cuts, which is the potential's less what the bare slabs gain in DFT. Band edges are those of the unstrained bulk crystals in HSE06, plus any spin–orbit shift from r²SCAN in VASP, lined up by the atoms' potentials in each slab's middle, and followed to the interface along any field there.", "check_against_measurements": {"summary": "The valence offsets were compared with published measurements on 103 pairs, whatever face was measured, and the conduction offsets on 40, many of them derived from measured gaps. They were 0.91 and 0.93 eV off (root mean square). Half of the valence offsets were within 0.38 eV, but 19 missed by over 1 eV, and the worst by 3.9 eV. Sorted afterwards, those with a face that is said to be made neutral by a partly filled plane, or with a warning of a field, did no better than predicting no change, and those with a gap of over 6 eV were about 1.2 eV off. The work and the dipole are unchecked. About a fifth of the library was added after this comparison: most of its magnets, ordered alloys and semimetals, every crystal of over 24 atoms, and those with Pr, Nd or a noble gas.", "properties": {"valence offset": {"bar": "missed, with a mean error in a change of 0.92 eV, against a bar of 0.35 and 1.76 for predicting no change", "least_change_taken_as_resolved": "0.95 eV"}, "conduction offset": {"bar": "missed, with a mean error in a change of 0.70 eV, against a bar of 0.35 and 1.42 for predicting no change", "least_change_taken_as_resolved": "0.95 eV"}}}, "known_limit": "Our DFT code often warns that a k-mesh, which is shifted off Γ, lacks the crystal's symmetry. For 107 bulk crystals with that warning, the HSE06 gaps were within 0.1 eV of VASP's. Its effect on the slabs is untested.", "warnings": ["Nothing tests how far the two crystals would react in time, or whether this interface could be grown. Other faces, endings or oxygen contents can give very different values."], "substrate": {"formula": "Na4OI2", "space_group": "I4/mmm", "lattice_lengths_A": [4.601, 4.601, 15.753], "face": "(001)", "cells_in_the_ending": 1, "outer_planes_before_relaxing": "NaI, Na₂O at 2.4 Å", "on_the_relaxed_bare_face": "each element's outermost atom lies at a depth of 0.0 Å for I, 0.2 Å for Na and 2.4 Å for O", "hse06_gap_eV": 3.72, "r2scan_rvv10_gap_without_spin_orbit_coupling_eV": 3.06, "spin_orbit_coupling_included": true, "bare_ionisation_energy_eV": 5.36, "bare_electron_affinity_eV": 1.63}, "film": {"formula": "HfSiO4", "space_group": "I4_1/amd", "lattice_lengths_A": [6.557, 6.557, 5.963], "face": "(110)", "cells_in_the_ending": 1, "outer_planes_before_relaxing": "O₂, HfSi at 0.9 Å, O₂ at 1.7 Å, O₂ at 2.3 Å", "on_the_relaxed_bare_face": "each element's outermost atom lies at a depth of 0.0 Å for O, 0.8 Å for Si and 1.0 Å for Hf", "note": "The lattice lengths are the unstrained crystal's, and the bare levels the strained film's.", "hse06_gap_eV": 7.29, "r2scan_rvv10_gap_without_spin_orbit_coupling_eV": 6.06, "spin_orbit_coupling_included": true, "bare_ionisation_energy_eV": 9.34, "bare_electron_affinity_eV": 2.05}, "fit": "3 cells of HfSiO₄(110) on 4 of Na₄OI₂(001), with [1-10] along [010], in 84.7 Å² and 228 atoms; the film is strained by +2.9% and −0.8% in the plane and −0.9% along its normal", "values": {"valence_offset_eV": -3.57, "conduction_offset_eV": -0.0, "work_of_separation_J_per_m2": 0.34, "shortest_distance_across_A": 2.46, "interface_dipole_eV": 0.42, "alignment": "between types I and II, as the two conduction edges are nearly level"}, "standard_errors": {}, "definitions": {"valence_offset_eV": "The film's valence edge less the substrate's.", "conduction_offset_eV": "The film's conduction edge less the substrate's.", "work_of_separation_J_per_m2": "The energy to part the interface into two relaxed slabs, with the film still strained.", "shortest_distance_across_A": "The shortest distance between an atom of the substrate and one of the film.", "interface_dipole_eV": "How far joining raises the film's levels against the substrate's, from where a common vacuum level puts them."}, "search": ["the learned potential PET-MAD, with D3's dispersion, relaxed 32 placings, and has a work of separation of 0.44 J/m² for this one", "Na₄OI₂ ends, before relaxing and in one cell of its face, in NaI, Na₂O at 2.4 Å", "HfSiO₄ ends, before relaxing and in one cell of its face, in O₂, HfSi at 0.9 Å, O₂ at 1.7 Å, O₂ at 2.3 Å"], "other_endings": [], "bonding": "shortest distance across 2.46 Å (O–Na, the film's atom first); contacts within 1.17 times their covalent radii and 0.7 Å of both atoms' shortest: O–Na 4.7 per nm² at 2.46–2.52 Å", "structure": {"cell_A": [[-9.203, 0.0, 0.0], [-4.601, -9.203, 0.0], [0.0, 0.0, 56.0]], "symbols": "I Na Na Na O Na I I Na Na Na O Na I I Na Na Na O Na I I Na Na Na O Na I I Na Na Na O Na I I Na Na Na O Na I I Na Na Na O Na I I Na Na Na O Na I I Na Na Na O Na I I Na Na Na O Na I I Na Na Na O Na I I Na Na Na O Na I O O Hf Si O O O O Hf Si O O O O Hf Si O O O O Hf Si O O O O Hf Si O O O O Hf Si O O O O Hf Si O O O O Hf Si O O O O Hf Si O O O O Hf Si O O O O Hf Si O O O O Hf Si O O O O Hf Si O O O O Hf Si O O O O Hf Si O O O O Hf Si O O O O Hf Si O O O O Hf Si O O O O Hf Si O O O O Hf Si O O O O Hf Si O O O O Hf Si O O O O Hf Si O O O O Hf Si O O", "substrate_atoms": 84, "positions_from_the_learned_potential_A": [[-6.9, -2.3, 7.57], [-9.2, -4.6, 7.77], [-6.9, -4.6, 10.0], [-9.21, -2.3, 10.0], [-9.2, -4.6, 10.01], [-9.2, -4.6, 12.25], [-6.9, -2.3, 12.4], [-9.2, -4.6, 15.47], [-6.9, -2.3, 15.62], [-9.2, -2.3, 17.87], [-6.9, -4.6, 17.87], [-6.9, -2.3, 17.87], [-6.9, -2.3, 20.13], [-9.2, -4.6, 20.27], [-6.9, -2.3, 23.34], [-9.2, -4.6, 23.49], [-6.91, -4.59, 25.78], [-9.22, -2.28, 25.78], [-9.24, -4.59, 25.72], [-4.55, -0.06, 28.04], [-6.91, -2.29, 27.78], [-2.3, -2.3, 7.57], [-4.6, -4.6, 7.77], [-11.5, -4.6, 10.0], [-4.61, -2.3, 10.0], [-4.6, -4.6, 10.01], [-4.6, -4.6, 12.25], [-2.3, -2.3, 12.4], [-4.6, -4.6, 15.47], [-2.3, -2.3, 15.62], [-4.6, -2.3, 17.87], [-2.3, -4.6, 17.87], [-2.3, -2.3, 17.87], [-2.3, -2.3, 20.13], [-4.6, -4.6, 20.27], [-2.3, -2.3, 23.34], [-4.6, -4.6, 23.49], [-11.49, -4.63, 25.78], [-4.59, -2.32, 25.78], [-4.56, -4.63, 25.73], [-4.66, -9.06, 28.01], [-2.3, -2.3, 28.37], [-6.9, -6.9, 7.57], [-4.6, -0.0, 7.77], [-6.9, -9.2, 10.0], [-9.21, -6.9, 10.0], [-9.2, -9.2, 10.01], [-4.6, 0.0, 12.25], [-6.9, -6.9, 12.4], [-4.6, 0.0, 15.47], [-6.9, -6.9, 15.62], [-9.2, -6.9, 17.87], [-2.3, 0.0, 17.87], [-6.9, -6.9, 17.87], [-6.9, -6.9, 20.13], [-4.6, 0.0, 20.27], [-6.9, -6.9, 23.34], [-9.2, -9.2, 23.49], [-6.91, -9.18, 25.78], [-9.2, -6.9, 25.81], [-4.56, -0.01, 25.72], [-4.53, -4.77, 28.01], [-7.02, -6.74, 28.14], [-11.51, -6.9, 7.57], [-9.2, -0.0, 7.77], [-11.5, -9.2, 10.0], [-4.61, -6.9, 10.0], [-13.8, -9.2, 10.01], [0.0, 0.0, 12.25], [-11.5, -6.9, 12.4], [0.0, 0.0, 15.47], [-11.5, -6.9, 15.62], [-4.6, -6.9, 17.87], [-6.9, 0.0, 17.87], [-11.5, -6.9, 17.87], [-11.5, -6.9, 20.13], [0.0, 0.0, 20.27], [-11.5, -6.9, 23.34], [-13.8, -9.2, 23.49], [-6.89, -0.01, 25.78], [-4.61, -6.9, 25.73], [-4.64, -9.17, 25.73], [-9.25, -4.54, 28.04], [-11.38, -7.07, 28.15], [-10.94, -7.11, 48.42], [-7.48, -6.71, 48.43], [-11.51, -5.38, 47.41], [-11.52, -8.44, 47.64], [-12.48, -7.46, 46.68], [-5.95, -6.37, 46.68], [-3.74, -4.94, 46.03], [-5.49, -8.88, 46.02], [-4.61, -6.91, 45.2], [-9.21, -6.91, 45.18], [-5.45, -4.94, 44.32], [-12.98, -8.89, 44.32], [-6.08, -7.35, 43.74], [-12.35, -6.48, 43.74], [-11.51, -8.44, 42.89], [-11.52, -5.38, 42.88], [-7.78, -7.36, 42.03], [-10.65, -6.46, 42.03], [-12.95, -8.0, 41.44], [-5.48, -5.83, 41.44], [-9.21, -6.91, 40.58], [-4.61, -6.91, 40.59], [-5.46, -8.0, 39.73], [-3.77, -5.82, 39.72], [-10.67, -7.36, 39.15], [-7.76, -6.47, 39.15], [-11.51, -5.38, 38.29], [-11.52, -8.45, 38.29], [-12.38, -7.36, 37.43], [-6.05, -6.46, 37.43], [-3.75, -4.93, 36.84], [-5.48, -8.9, 36.85], [-4.61, -6.91, 35.99], [-9.21, -6.91, 35.99], [-5.44, -4.95, 35.11], [-12.99, -8.88, 35.11], [-6.09, -7.35, 34.52], [-12.34, -6.48, 34.52], [-11.52, -8.43, 33.68], [-11.5, -5.38, 33.67], [-7.8, -7.37, 32.78], [-10.63, -6.45, 32.77], [-12.86, -7.89, 32.17], [-5.57, -5.94, 32.17], [-4.63, -3.82, 31.49], [-4.61, -6.91, 31.19], [-5.09, -8.28, 30.36], [-4.14, -5.54, 30.36], [-1.74, -0.97, 48.42], [-7.48, -0.58, 48.43], [-6.91, -8.44, 47.41], [-2.31, -2.31, 47.64], [-3.28, -1.32, 46.68], [-5.95, -0.23, 46.68], [-8.34, -8.01, 46.03], [-5.49, -2.75, 46.02], [-4.61, -0.78, 45.2], [-9.21, -0.78, 45.18], [-10.05, -8.0, 44.32], [-3.77, -2.75, 44.32], [-6.08, -1.21, 43.74], [-3.15, -0.34, 43.74], [-2.31, -2.31, 42.89], [-6.91, -8.45, 42.88], [-7.78, -1.23, 42.03], [-1.45, -0.33, 42.03], [-3.75, -1.86, 41.44], [-10.08, -8.9, 41.44], [-9.21, -0.78, 40.58], [-4.61, -0.78, 40.59], [-5.46, -1.86, 39.73], [-8.37, -8.89, 39.72], [-1.47, -1.22, 39.15], [-7.76, -0.33, 39.15], [-6.91, -8.44, 38.29], [-2.31, -2.31, 38.29], [-3.18, -1.23, 37.43], [-6.05, -0.33, 37.43], [-8.35, -8.0, 36.84], [-5.48, -2.76, 36.85], [-4.61, -0.78, 35.99], [-9.21, -0.78, 35.99], [-10.05, -8.0, 35.11], [-3.78, -2.75, 35.11], [-6.07, -1.22, 34.54], [-3.16, -0.34, 34.52], [-2.31, -2.31, 33.69], [-6.93, -8.44, 33.67], [-7.78, -1.2, 32.86], [-1.45, -0.33, 32.81], [-3.67, -1.8, 32.2], [-10.15, -8.96, 32.21], [-9.21, -6.91, 31.39], [-4.64, -0.79, 31.28], [-5.26, -2.11, 30.51], [-8.69, -8.73, 30.38], [-6.34, -4.04, 48.42], [-2.88, -3.65, 48.43], [-6.91, -2.31, 47.41], [-6.91, -5.38, 47.64], [-7.88, -4.39, 46.68], [-10.55, -3.3, 46.68], [-8.34, -1.87, 46.03], [-10.09, -5.82, 46.02], [-9.21, -3.85, 45.2], [-4.61, -3.84, 45.18], [-10.05, -1.87, 44.32], [-8.37, -5.82, 44.32], [-10.68, -4.28, 43.74], [-7.75, -3.41, 43.74], [-6.91, -5.38, 42.89], [-6.91, -2.31, 42.88], [-3.18, -4.3, 42.03], [-6.05, -3.39, 42.03], [-8.35, -4.93, 41.44], [-10.08, -2.76, 41.44], [-4.61, -3.85, 40.58], [-9.21, -3.84, 40.59], [-10.06, -4.93, 39.73], [-8.37, -2.76, 39.72], [-6.07, -4.29, 39.15], [-3.16, -3.4, 39.15], [-6.91, -2.31, 38.29], [-6.91, -5.38, 38.29], [-7.78, -4.3, 37.43], [-10.65, -3.39, 37.43], [-8.35, -1.86, 36.84], [-10.08, -5.83, 36.85], [-9.21, -3.85, 35.99], [-4.61, -3.84, 35.99], [-10.05, -1.87, 35.11], [-8.38, -5.82, 35.11], [-10.67, -4.28, 34.52], [-7.76, -3.41, 34.54], [-6.91, -5.4, 33.68], [-6.92, -2.31, 33.71], [-3.18, -4.29, 32.81], [-6.06, -3.42, 32.85], [-8.28, -4.87, 32.22], [-10.16, -2.82, 32.2], [-9.2, -0.8, 31.49], [-9.19, -3.83, 31.28], [-9.73, -5.09, 30.37], [-8.55, -2.51, 30.52]], "relaxed_positions_A": [[-6.9, -2.3, 7.57], [-9.2, -4.6, 7.77], [-6.9, -4.6, 10.0], [-9.21, -2.3, 10.0], [-9.2, -4.6, 10.01], [-9.2, -4.6, 12.25], [-6.9, -2.3, 12.4], [-9.2, -4.6, 15.47], [-6.9, -2.3, 15.62], [-9.2, -2.3, 17.87], [-6.9, -4.6, 17.87], [-6.9, -2.3, 17.87], [-6.9, -2.3, 20.13], [-9.2, -4.6, 20.27], [-6.9, -2.3, 23.34], [-9.2, -4.6, 23.49], [-6.92, -4.6, 25.79], [-9.2, -2.28, 25.76], [-9.26, -4.6, 25.75], [-4.51, -0.07, 28.04], [-6.91, -2.3, 27.81], [-2.3, -2.3, 7.57], [-4.6, -4.6, 7.77], [-11.5, -4.6, 10.0], [-4.61, -2.3, 10.0], [-4.6, -4.6, 10.01], [-4.6, -4.6, 12.25], [-2.3, -2.3, 12.4], [-4.6, -4.6, 15.47], [-2.3, -2.3, 15.62], [-4.6, -2.3, 17.87], [-2.3, -4.6, 17.87], [-2.3, -2.3, 17.87], [-2.3, -2.3, 20.13], [-4.6, -4.6, 20.27], [-2.3, -2.3, 23.34], [-4.6, -4.6, 23.49], [-11.5, -4.62, 25.71], [-4.61, -2.32, 25.77], [-4.56, -4.65, 25.76], [-4.71, -9.03, 28.01], [-2.31, -2.3, 28.54], [-6.9, -6.9, 7.57], [-4.6, -0.0, 7.77], [-6.9, -9.2, 10.0], [-9.21, -6.9, 10.0], [-9.2, -9.2, 10.01], [-4.6, 0.0, 12.25], [-6.9, -6.9, 12.4], [-4.6, 0.0, 15.47], [-6.9, -6.9, 15.62], [-9.2, -6.9, 17.87], [-2.3, 0.0, 17.87], [-6.9, -6.9, 17.87], [-6.9, -6.9, 20.13], [-4.6, 0.0, 20.27], [-6.9, -6.9, 23.34], [-9.2, -9.2, 23.49], [-6.91, -9.19, 25.71], [-9.2, -6.9, 25.82], [-4.55, -0.0, 25.75], [-4.5, -4.78, 28.01], [-7.06, -6.65, 28.33], [-11.51, -6.9, 7.57], [-9.2, -0.0, 7.77], [-11.5, -9.2, 10.0], [-4.61, -6.9, 10.0], [-13.8, -9.2, 10.01], [0.0, 0.0, 12.25], [-11.5, -6.9, 12.4], [0.0, 0.0, 15.47], [-11.5, -6.9, 15.62], [-4.6, -6.9, 17.87], [-6.9, 0.0, 17.87], [-11.5, -6.9, 17.87], [-11.5, -6.9, 20.13], [0.0, 0.0, 20.27], [-11.5, -6.9, 23.34], [-13.8, -9.2, 23.49], [-6.89, -0.01, 25.78], [-4.6, -6.9, 25.67], [-4.65, -9.16, 25.76], [-9.3, -4.53, 28.05], [-11.35, -7.16, 28.33], [-10.94, -7.11, 48.41], [-7.48, -6.71, 48.42], [-11.51, -5.38, 47.4], [-11.51, -8.44, 47.63], [-12.48, -7.46, 46.67], [-5.95, -6.37, 46.66], [-3.73, -4.94, 46.02], [-5.49, -8.88, 46.01], [-4.61, -6.91, 45.19], [-9.21, -6.91, 45.17], [-5.45, -4.94, 44.31], [-12.97, -8.89, 44.31], [-6.07, -7.35, 43.73], [-12.35, -6.48, 43.73], [-11.51, -8.44, 42.88], [-11.51, -5.38, 42.87], [-7.78, -7.36, 42.02], [-10.65, -6.46, 42.02], [-12.95, -8.0, 41.43], [-5.48, -5.83, 41.43], [-9.21, -6.91, 40.57], [-4.61, -6.91, 40.58], [-5.46, -8.0, 39.71], [-3.76, -5.82, 39.71], [-10.67, -7.36, 39.14], [-7.76, -6.47, 39.14], [-11.51, -5.38, 38.28], [-11.51, -8.45, 38.28], [-12.38, -7.36, 37.42], [-6.05, -6.46, 37.42], [-3.74, -4.93, 36.83], [-5.48, -8.9, 36.83], [-4.61, -6.91, 35.98], [-9.21, -6.91, 35.98], [-5.45, -4.95, 35.12], [-12.98, -8.87, 35.12], [-6.09, -7.36, 34.53], [-12.34, -6.47, 34.53], [-11.52, -8.42, 33.67], [-11.49, -5.38, 33.66], [-7.8, -7.37, 32.78], [-10.62, -6.45, 32.78], [-12.86, -7.88, 32.19], [-5.57, -5.95, 32.19], [-4.62, -3.81, 31.49], [-4.61, -6.91, 31.2], [-5.1, -8.29, 30.38], [-4.12, -5.53, 30.39], [-1.74, -0.97, 48.41], [-7.48, -0.58, 48.42], [-6.91, -8.44, 47.4], [-2.31, -2.31, 47.63], [-3.28, -1.32, 46.67], [-5.95, -0.23, 46.66], [-8.33, -8.01, 46.02], [-5.49, -2.75, 46.01], [-4.61, -0.78, 45.19], [-9.21, -0.78, 45.17], [-10.05, -8.0, 44.31], [-3.77, -2.75, 44.31], [-6.07, -1.21, 43.73], [-3.15, -0.34, 43.73], [-2.31, -2.31, 42.88], [-6.91, -8.45, 42.87], [-7.78, -1.23, 42.02], [-1.44, -0.33, 42.02], [-3.74, -1.86, 41.43], [-10.08, -8.9, 41.43], [-9.21, -0.78, 40.57], [-4.61, -0.78, 40.58], [-5.46, -1.86, 39.71], [-8.36, -8.89, 39.71], [-1.47, -1.22, 39.14], [-7.76, -0.33, 39.14], [-6.91, -8.44, 38.28], [-2.31, -2.31, 38.28], [-3.18, -1.23, 37.42], [-6.05, -0.33, 37.42], [-8.34, -8.0, 36.83], [-5.48, -2.76, 36.83], [-4.61, -0.78, 35.98], [-9.21, -0.78, 35.98], [-10.06, -8.0, 35.11], [-3.77, -2.75, 35.12], [-6.05, -1.23, 34.55], [-3.16, -0.33, 34.53], [-2.31, -2.31, 33.69], [-6.93, -8.44, 33.66], [-7.78, -1.19, 32.87], [-1.44, -0.34, 32.83], [-3.66, -1.79, 32.22], [-10.15, -8.95, 32.22], [-9.21, -6.91, 31.35], [-4.64, -0.8, 31.29], [-5.3, -2.11, 30.56], [-8.66, -8.75, 30.41], [-6.34, -4.04, 48.41], [-2.88, -3.65, 48.42], [-6.91, -2.31, 47.4], [-6.91, -5.38, 47.63], [-7.88, -4.39, 46.67], [-10.55, -3.3, 46.66], [-8.33, -1.87, 46.02], [-10.09, -5.82, 46.01], [-9.21, -3.85, 45.19], [-4.61, -3.84, 45.17], [-10.05, -1.87, 44.31], [-8.37, -5.82, 44.31], [-10.68, -4.28, 43.73], [-7.75, -3.41, 43.73], [-6.91, -5.38, 42.88], [-6.91, -2.31, 42.87], [-3.18, -4.3, 42.02], [-6.05, -3.39, 42.02], [-8.34, -4.93, 41.43], [-10.08, -2.76, 41.43], [-4.61, -3.85, 40.57], [-9.21, -3.84, 40.58], [-10.06, -4.93, 39.71], [-8.36, -2.76, 39.71], [-6.07, -4.29, 39.14], [-3.16, -3.4, 39.14], [-6.91, -2.31, 38.28], [-6.91, -5.38, 38.28], [-7.78, -4.3, 37.42], [-10.65, -3.39, 37.42], [-8.34, -1.86, 36.83], [-10.08, -5.83, 36.83], [-9.21, -3.85, 35.98], [-4.61, -3.84, 35.98], [-10.06, -1.87, 35.12], [-8.37, -5.82, 35.11], [-10.66, -4.29, 34.53], [-7.77, -3.4, 34.55], [-6.91, -5.4, 33.67], [-6.91, -2.31, 33.71], [-3.18, -4.28, 32.83], [-6.05, -3.43, 32.87], [-8.27, -4.87, 32.22], [-10.16, -2.83, 32.22], [-9.2, -0.81, 31.48], [-9.18, -3.82, 31.29], [-9.76, -5.08, 30.41], [-8.52, -2.52, 30.56]], "largest_force_eV_per_A": 0.077}, "run_times": ["structure search with the learned potential PET-MAD and D3 (228 atoms): 524 s on 16 vCPUs (AMD EPYC).", "r²SCAN+rVV10 potentials and edges of a bulk crystal in our DFT code, 2 runs (7 to 12 atoms): 6 to 7 s each on 16 vCPUs (AMD EPYC, Intel Xeon).", "HSE06 band edges of a bulk crystal in our DFT code, 2 runs (7 to 12 atoms): 10 to 29 s each on 16 vCPUs (AMD EPYC, Intel Xeon).", "r²SCAN+rVV10 relaxation of a slab in our DFT code, 3 runs (84 to 228 atoms): 115 to 1,107 s each on 16 vCPUs (Intel Xeon).", "r²SCAN+rVV10 single point of a slab in our DFT code, 3 runs (84 to 228 atoms): 25 to 571 s each on 16 vCPUs (AMD EPYC, Intel Xeon)."]}